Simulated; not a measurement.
{"formula": "Ba6PoO8", "space_group": "Fm-3m", "property": "effective masses", "method": {"name": "r²SCAN without spin–orbit coupling or phonons, as the bare bands' conductivity masses, averaged over each edge's carriers at 300 K", "program": "The DFT code and BoltzTraP2 26.3.1", "known_error": "In our tests against HSE06 with spin–orbit coupling, r²SCAN's mean masses were 8% off for the electrons of 12 semiconductors and 13% off for the holes of nine, which were mostly too light."}, "notes": ["The distance to the next band is the least at one k-point, among the states within 0.1 eV of the edge.", "Spin–orbit coupling on its heavy atoms can change the masses markedly.", "The remaining notes are on the crystal's structure and ground state.", "Nearly all the compounds of Po from which the hull is built are copies of like elements' compounds, so a missing competing phase is likelier than usual."], "caution": "The crystal's structure or ground state is in some doubt; see the notes after the results.", "structure": {"cell": {"a": 10.892}, "sites": [["Ba", "24d", 0, 0.25, 0.25], ["Po", "4a", 0, 0, 0], ["O", "8c", 0.25, 0.25, 0.25], ["O", "24e", 0.2111, 0, 0]], "relaxed_in": "r²SCAN", "starting_structure": "a guess, made by putting other elements into another crystal's structure, with its cell estimated from like compounds, by learned potentials and a fit to DFT's volumes"}, "values": {"electron_mass_mₑ": 0.73, "electron_density_of_states_mass_mₑ": 1.7, "effective_density_of_conduction_states_at_300_K_per_cm3": 5.4e+19, "conduction_bottom_at": "Γ", "distance_to_the_next_conduction_band_eV": 0.0, "hole_mass_mₑ": 2.1, "hole_density_of_states_mass_mₑ": 8.5, "effective_density_of_valence_states_at_300_K_per_cm3": 6.2e+20, "valence_top_at": "X", "distance_to_the_next_valence_band_eV": 0.76}, "ground_state": {"method": "r²SCAN", "program": "dft", "energy_above_hull_meV_per_atom": 7, "magnetic_order": "none"}, "notes_on_the_results": {"notes": ["Three bands meet at the conduction bottom, to within 5 meV.", "The remaining notes are on the crystal's structure and ground state.", "Spin–orbit coupling narrows the gap in r²SCAN little, if at all. In our tests on such compounds of Pb, Bi or Po, that gap was typically 20 to 30% narrower than HSE06's, which may itself be too wide."]}, "run_times": {"this_property": ["r²SCAN single point with band energies, 3 runs (15 atoms, 3×3×3 k-mesh): from 4 s (bands at 1 k-point) to 14 s (bands at 16 k-points) on 4 vCPUs, summing to 31 s.", "r²SCAN single point with band energies, 4 runs (15 atoms, 3×3×3 k-mesh): from 15 s (bands at 96 k-points) to 44 s (bands at 320 k-points) on 16 vCPUs, summing to 1.7 min.", "BoltzTraP2, band interpolation and Boltzmann transport (15 atoms, 4 bands, 313 irreducible k-points): 6 s on 4 vCPUs (AMD EPYC).", "Together these used 30 vCPU-minutes."]}}